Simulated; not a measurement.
{"film": "amorphous In–Ga–Zn oxide (In:Ga:Zn = 4:2:3)", "defect": "one added F", "series": "Added F atoms in amorphous In–Ga–Zn oxide (In:Ga:Zn = 4:2:3), from site to site", "method": "Plane-wave PAW DFT in our DFT code, at the one k-point (¼, ¼, ¼) and at the film's own fixed lattice. r²SCAN found the structures, with the middle of a smooth cutoff at 330 eV in the searches and then at 540 eV. HSE06, DD-PBE0 and HISS are single points at those structures, at 510 eV. DD-PBE0 has 1/ε∞ = 0.267 of exact exchange, by the film's calculated ε∞, and HISS is a double range-separated hybrid. An even number of electrons was relaxed without spin, and then tested for a lower magnetic state in r²SCAN, but not in the hybrids. \"HSE06, relaxed\" is no single point, but has each structure converged again in HSE06. At each charge DFT relaxed starting structures about the site. Where a first round of those gave a form of the wanted sort, with an even number of electrons, a learned potential proposed more. The lowest form of that sort was taken, which needn't be the lowest in the cell. Where hops were searched, it then settled, step by step, into any lower minimum that it reaches with its charge kept, either over less than 0.2 eV or, if that minimum is no hop away, by a way no higher than its lowest hop. The film wasn't annealed about it. Only the ion F⁻ was searched, between the film's atoms or in the place of an O that it pushes out. The first starts lay within about 3.5 Å of the chosen O, and were followed wherever they relaxed to. A hop moves the defect by over 1.5 Å, or changes which anions are bonded to each other. It keeps its charge all the way, and in r²SCAN has a barrier back of at least 0.15 eV. Ways on which the charge leaves for a band weren't aimed at, and don't count. A move of under 2.5 Å counts only if the ion both loses a metal and gains one. Changing places with an O was hardly searched. A hop may only cross the void that it's in, and leaving that can take several times as much, so the lowest doesn't show how mobile it is. A hop's barrier is r²SCAN's highest saddle over the start, with no zero-point energy or correction for images. Where it has several, those within 0.1 eV of that one were tested too, and some lower ones, as where its prefactor is large. Its rate adds the waiting time over any of them that lengthens the wait by a quarter or more in some method. An untested one may still be the slowest. A rate is along that one way, and counts no time in any minimum but the start. A hop's end may fall further. A single hop may be undone, so these aren't the activation energies of diffusion. Climbing-image nudged elastic bands (NEBs) ran towards the likeliest neighbouring minima. A saddle was sought at each hump, and any that converged was relaxed down both sides, until saddles, or NEBs with no hump, joined the two ends, or a few rounds had run. The lowest hops found are given, with each sort of end in turn. Rates are from harmonic transition-state theory with quantum modes and no thermal expansion, times Skodje and Truhlar's tunnelling factor for a parabolic barrier. A prefactor is one saddle's rate divided by exp(−barrier/kT), so it includes the zero-point energy, which the barrier leaves out. Every method's rate has r²SCAN's prefactor, in which any other mode within 15 cm⁻¹ of zero counts as 15. The modes are the whole cell's, at the lower cutoff. Structures and charges are r²SCAN's. A way that was still unjoined after a few rounds of NEBs was dropped, unless those put it under every joined hop, in which case more were run. In, Ga and Zn count as bonded to O, F or N within 2.65, 2.35 and 2.5 Å, and to Cl within 0.35 more. Two anions are bonded within 2.1 Å, or 2.3 with Cl. A metal's count of O leaves out an added O₂. Its bond to O is broken or made if it passes that length by 0.15 Å on both sides.", "film's_making": "The film is modelled by 6 cubic, periodic and stoichiometric cells of 168 atoms, with no surface and no hydrogen of their own. A learned potential cooled each from a melt, at 10 K/ps from 1,900 to 700 K, at no pressure. 2 more of this film's cells were dropped for beginning to crystallise. r²SCAN relaxed the cells to zero pressure, though a cube keeps a shear stress of about 1 GPa, and aged them: it put a vacancy (neutral, and +2) or a proton at each O, or a hydride beside each metal atom, relaxed, undid that and relaxed again, and kept any form that was over 0.04 eV lower with no O–O or metal–metal bond. A wider search can still find lower ones. A sputtered or ALD film isn't made so, and its structure may differ.", "known_errors": "At 14 sites of seven such defects in two compositions, r²SCAN's search was repeated with about twice the starts and paths. Two, of F and Cl in an O's place, found lower starts and hadn't ended. Of the others' 14 lowest barriers, eight stayed within 0.05 eV, and six fell, by 3 to 23%, so a lower hop is often missed. Converged again in cells four times as large, in r²SCAN at the lower cutoff, 13 barriers moved by 0.06 eV (root mean square; 4% of their mean), and one of them by about 20%. Another, which moves 26 atoms, didn't converge there. At the same structures, 94 r²SCAN barriers, none of them O₂'s, differed in VASP by 0.05 eV (root mean square; 4% of their mean), and the oxide ion's by 9%. Against the RPA at the same structures, 131 barriers of F, Cl, N₂ and the oxide ion differed by 8% in r²SCAN, 4% in HSE06, 5% in DD-PBE0 and 14% in HISS (root mean squares, over their mean of 1.3 eV). These defects' prefactors weren't tested, and nor was the harmonic approximation.", "lab_check": "We know of no measured barrier or rate that is surely this defect's, so these values are unchecked.", "cell": {"atoms": "In32 Ga16 Zn24 O96", "side_Å": 13.0, "film's_density_g/cm³": 6.04}, "site": "cell 3, site 76, an O that was chosen at random, apart from its cell's others", "charges": [{"charge": "−1", "start": {"it_is": "a fluoride ion", "its_anions": [{"atom": "F", "its_metals_(and_how_many_O_each_has)": "Zn at 2.05 Å (3 O), In at 2.19 Å (5 O), In at 2.31 Å (5 O)", "Bader_charge_e": -0.8}]}, "search": "63 relaxations at neighbouring places, 88 NEBs and 31 saddles, some of which may be the same", "hops": [{"hop": "F moves to another place", "its_move_Å": 2.3, "its_metals": {"kept": "InZn", "lost": "In", "gained": "InZn"}, "saddles_on_the_way": 3, "film's_change": {"furthest_move": "O by 2.43 Å", "move_over_0.5_Å": "7 O, 1 F, 4 Zn and 1 In", "bonds_broken": "5 In–O, 1 Ga–O and 3 Zn–O", "bonds_made": "4 In–O, 1 Ga–O and 3 Zn–O"}, "saddle": {"its_unstable_mode_moves_most": "O", "its_anions": [{"atom": "F", "its_metals_(and_how_many_O_each_has)": "Zn at 2.07 Å (4 O), Zn at 2.10 Å (3 O), In at 2.36 Å (5 O)", "Bader_charge_e": -0.82}], "moving_O's_metals": "In at 2.12 Å (5 O), In at 2.13 Å (5 O), Zn at 2.17 Å (4 O)", "atoms_within_3.5_Å_of_the_moving_O_xyz": "O 0.00 0.00 0.00; In 1.19 1.68 0.51; In -0.60 -0.16 -2.04; Zn -0.29 -0.93 1.94; F 1.61 -0.10 2.00; O -0.75 2.60 -0.66; In -2.43 1.56 0.06; O -1.74 -1.88 -1.65; O -1.18 -2.59 1.40; In 2.78 -1.52 -0.34; O 1.36 -2.88 -0.21; O -2.50 0.71 -1.89; In -0.65 -3.19 -0.60; O 0.60 1.31 -3.02; O 3.30 0.40 -0.65"}, "end": {"it_is": "a fluoride ion", "its_anions": [{"atom": "F", "its_metals_(and_how_many_O_each_has)": "Zn at 2.08 Å (3 O), Zn at 2.26 Å (3 O), In at 2.30 Å (5 O), In at 2.39 Å (4 O)", "Bader_charge_e": -0.81}]}, "end_over_the_start_eV": {"r²SCAN": 1.33, "HSE06": 1.29, "DD-PBE0": 1.3, "HISS": 1.37, "HSE06, relaxed": 1.28}, "barrier_eV": {"r²SCAN": 2.1, "HSE06": 2.08, "DD-PBE0": 2.1, "HISS": 2.24, "HSE06, relaxed": 2.07}, "barrier's_range_across_methods": {"eV": 0.17, "percent_of_their_mean": 8}, "notes": ["It has no rates, as the start or the saddle has another imaginary mode, or the saddle none.", "Much of the cell rearranges on the way, so its barrier and prefactor may depend strongly on the cell's size."]}, {"hop": "F moves to another place", "its_move_Å": 3.69, "its_metals": {"kept": "Zn", "lost": "In2", "gained": "Ga2"}, "saddles_on_the_way": 5, "film's_change": {"furthest_move": "F by 3.69 Å", "move_over_0.5_Å": "1 F, 1 O and 1 Zn", "bonds_broken": "2 In–O and 1 Zn–O", "bonds_made": "1 In–O and 1 Zn–O"}, "saddle": {"its_unstable_mode_moves_most": "F", "its_anions": [{"atom": "F", "its_metals_(and_how_many_O_each_has)": "Zn at 1.99 Å (3 O), In at 2.30 Å (6 O)", "Bader_charge_e": -0.81}], "atoms_within_3.5_Å_of_the_moving_F_xyz": "F 0.00 0.00 0.00; Zn 1.86 -0.70 0.12; In -2.26 0.05 -0.46; O -1.21 0.41 -2.23; O 2.15 0.93 1.10; O -1.92 0.10 1.76; O -1.69 -2.12 -0.69; O 1.45 -2.29 -0.87; Ga -0.11 -2.85 -0.06; In 0.04 1.97 -2.39; O -0.26 -2.66 1.79; Ga -1.58 -1.53 2.48; Ga -1.87 1.91 1.96; O -2.45 2.29 0.22; In 1.45 2.86 1.08; O 0.45 3.38 -0.71", "imaginary_wavenumber_cm⁻¹": 85}, "end": {"it_is": "a fluoride ion", "its_anions": [{"atom": "F", "its_metals_(and_how_many_O_each_has)": "Ga at 2.05 Å (4 O), Ga at 2.06 Å (4 O), Zn at 2.07 Å (3 O)", "Bader_charge_e": -0.8}]}, "end_over_the_start_eV": {"r²SCAN": 1.68, "HSE06": 1.74, "DD-PBE0": 1.75, "HISS": 1.89, "HSE06, relaxed": 1.74}, "barrier_eV": {"r²SCAN": 2.27, "HSE06": 2.32, "DD-PBE0": 2.33, "HISS": 2.42, "HSE06, relaxed": 2.31}, "barrier's_range_across_methods": {"eV": 0.15, "percent_of_their_mean": 6}, "zero-point_change_eV": -0.02, "rates": {"100 °C": {"prefactor_THz": 19.0, "log10_of_the_rate_per_second": {"r²SCAN": -17.4, "HSE06": -18.1, "DD-PBE0": -18.2, "HISS": -19.4, "HSE06, relaxed": -17.9}, "range_in_decades": 2.0}, "250 °C": {"prefactor_THz": 20.0, "log10_of_the_rate_per_second": {"r²SCAN": -8.6, "HSE06": -9.1, "DD-PBE0": -9.2, "HISS": -10.0, "HSE06, relaxed": -9.0}, "range_in_decades": 1.4}, "400 °C": {"prefactor_THz": 20.0, "log10_of_the_rate_per_second": {"r²SCAN": -3.7, "HSE06": -4.1, "DD-PBE0": -4.2, "HISS": -4.8, "HSE06, relaxed": -4.0}, "range_in_decades": 1.1}}}], "barriers_of_the_other_hops_that_were_found,_in_r²SCAN_at_the_lower_cutoff_eV": [2.31, 2.48, 2.62, 2.67, 2.72], "notes": ["While its hops were searched, it settled 0.10 eV under the first search's lowest form, in r²SCAN, and they start from there."]}], "note_on_the_runs": "A run of rough relaxations has up to four, with the time of all and the steps of the longest.", "run_times": ["rough r²SCAN relaxations of a search, in our DFT code, 18 runs (169 atoms): 90 to 2,436 s each on 4 vCPUs (AMD EPYC, Intel Xeon).", "rough r²SCAN bands, with their saddles and descents, in our DFT code, 88 runs (169 atoms): 271 to 7,789 s each on 4 vCPUs (AMD EPYC, Intel Xeon).", "r²SCAN saddle search and single point, in our DFT code, 2 runs (169 atoms): 213 to 548 s each on 8 vCPUs (AMD EPYC, Intel Xeon).", "single points in HSE06, DD-PBE0, HISS, with the search for lower states, in our DFT code, 4 runs (169 atoms): 40 to 81 s each on one H100.", "HSE06 saddle search and single point, in our DFT code, 2 runs (169 atoms): 36 s each on one H100.", "r²SCAN relaxation and single point, in our DFT code, 2 runs (169 atoms): 174 to 437 s each on 8 vCPUs (AMD EPYC, Intel Xeon).", "HSE06 relaxation and single point, in our DFT code, 2 runs (169 atoms): 26 to 29 s each on one H100.", "the whole cell's rough r²SCAN force constants, by finite differences, in our DFT code, 3 runs (169 atoms): 208 to 233 s each on one H100."]}